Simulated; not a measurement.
{"formula": "YBi2O4At", "space_group": "P4/mmm", "property": "effective masses", "method": {"name": "r²SCAN without spin–orbit coupling or phonons, as the bare bands' conductivity masses, averaged over each edge's carriers at 300 K", "program": "The DFT code and BoltzTraP2 26.3.1"}, "notes": ["A carrier's mass is the harmonic mean over directions.", "The distance to the next band is the least at one k-point, among the states within 0.1 eV of the edge.", "Spin–orbit coupling on its heavy atoms can change the masses markedly.", "Values are capped at 50 mₑ. A heavier mass is only rough, and the interpolation's noise can make it far too light.", "The remaining notes are on the crystal's structure and ground state.", "Nearly all the compounds of At from which the hull is built are copies of like elements' compounds, so a missing competing phase is likelier than usual.", "Spin–orbit coupling, left out unless a result names it, is strong in At. In our r²SCAN tests it raised four astatides' formation energies by 0.2 eV per At atom, lowered KAtF₄'s by as much, and narrowed the astatides' gaps by up to 0.9 eV.", "The ground state's two gaps alone don't show whether spin–orbit coupling has inverted the bands.", "With spin–orbit coupling a gap in r²SCAN is usually too narrow, unless the bands are inverted, so it needn't be nearer the real one than the gap without."], "caution": "Some of these results are doubtful; see the notes after them.", "values": {"electron_mass_mₑ": 0.18, "electron_masses_by_direction_mₑ": {"in the ab plane": 0.14, "along c": 0.47}, "electron_density_of_states_mass_mₑ": 0.2, "effective_density_of_conduction_states_at_300_K_per_cm3": 2.3e+18, "conduction_bottom_at": "Γ", "distance_to_the_next_conduction_band_eV": 2.02, "hole_mass_mₑ": 0.51, "hole_masses_by_direction_mₑ": {"in the ab plane": 0.34, "along c": "over 50"}, "hole_density_of_states_mass_mₑ": 2.6, "effective_density_of_valence_states_at_300_K_per_cm3": 1.1e+20, "valence_top_at": "X", "distance_to_the_next_valence_band_eV": 0.81}, "structure": {"cell": {"a": 3.924, "c": 9.844}, "sites": [["Y", "1a", 0, 0, 0], ["Bi", "2h", 0.5, 0.5, 0.2496], ["O", "4i", 0, 0.5, 0.1392], ["At", "1b", 0, 0, 0.5]], "relaxed_in": "r²SCAN", "starting_structure": "a guess, made by putting other elements into another crystal's structure, with its cell estimated from like compounds, by learned potentials and a fit to DFT's volumes"}, "ground_state": {"method": "r²SCAN", "program": "dft", "energy_above_hull_meV_per_atom": 0, "magnetic_order": "none"}, "notes_on_the_results": {"notes": ["Holes, whose edge lies at X: 0.34 mₑ in the ab plane and 2200 along c, with a harmonic mean of 0.51. Their density-of-states mass, with all bands and valleys, is 2.64 mₑ. At the edge's own wavevector, the next band lies 1.28 eV lower. Among the states within 0.1 eV of the edge, that vertical distance falls to about 0.81 eV.", "Spin–orbit coupling may invert these bands, which would make these masses false.", "With spin–orbit coupling the valence top is at Γ, so the holes' masses may differ from these.", "The remaining notes are on the crystal's structure and ground state.", "At its size, the gap in r²SCAN is typically 20 to 40% too narrow, by our tests, and can be under half the real one."], "on_the_method": {"known_error": "Spin–orbit coupling takes much of this crystal's gap, so these masses can be far off, which our tests don't cover."}}, "run_times": {"this_property": ["r²SCAN single point with band energies, 2 runs (8 atoms, 144 k-points): 13 s (bands at 50 k-points) and 19 s (bands at 126 k-points) on 4 vCPUs.", "r²SCAN single point with band energies, 4 runs (8 atoms, 144 k-points): from 9 s (bands at 251 k-points) to 13 s (bands at 320 k-points) on 16 vCPUs (Intel Xeon), summing to 41 s.", "BoltzTraP2, band interpolation and Boltzmann transport (8 atoms, 2 bands, 643 irreducible k-points): 17 s on 4 vCPUs (AMD EPYC).", "Together these used 14 vCPU-minutes."]}}